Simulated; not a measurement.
{"series": "Wet etching by HF with H₃PO₄, with 3 further water molecules: Si(NH₂)–NHSiH₃, with NH₂ or NHSiH₃ on the centre", "what_changes": "the number of NHSiH₃ groups on the centre", "about": "These values are gathered from the members' own records, and the series may have further members that aren't given here. A pair of members is compared in the methods that have both. The methods disagree on it if two put it in opposite orders, each by more than any stated margin, and it's otherwise too close to tell if one is within that margin. Signs are counted likewise. A percentage is null where the mean size is within the margin. Agreement between methods doesn't show that they're right.", "quantities": [{"quantity": "the free-energy barrier at 25 °C, in kJ/mol, as the largest rise from the separate reactants, their complex or an intermediate", "methods_and_checks": ["Each cluster is a free molecule, whose name gives the bond that breaks after a dash, or as atoms 1 and 2 of its SMILES, and one step's rate isn't a film's etch rate. The functionals' values are def2-TZVPD single points by PySCF 2.15.1, in SMD water unless another continuum is named, on B3LYP-D4's structures, which a learned potential proposed, and with B3LYP-D4's vibrations. Any CCSD(T) is Psi4 1.11's DLPNO, with MP2's correction to the basis limit and ωB97M-V's solvation. The separate reactants are the cluster alone, and the etchant with its waters, each at 1 mol/L but for water, which is pure. Every method's barrier is along the path whose top is the lowest found by ωB97M-V, though it may start from a minimum beside that path, and every method's highest free energy is on that same path, which needn't be the lowest by the other methods. These calculations missed their check against measurements. ωB97M-V's barriers are 13 kJ/mol (17%) off on average for molecules in water, and order 49 of 53 clearly different pairs rightly, but its differences are about as far off as the measured ones are large. Against films' etch rates it's 27 kJ/mol (30%) off for Si, Ge and their compounds, and 44 (54%) too low for metals' oxides. It orders only 24 of 35 clear pairs of films rightly, and wrongly makes nitride faster than silica in dilute HF, and Ge slower than Si in H₂O₂.", "The etchant's parts start together, and the cost of bringing them together from a dilute bath is left out."]}, {"quantity": "the path's highest free energy above the separate reactants at 25 °C, in kJ/mol", "methods_and_checks": ["Each cluster is a free molecule, whose name gives the bond that breaks after a dash, or as atoms 1 and 2 of its SMILES, and one step's rate isn't a film's etch rate. The functionals' values are def2-TZVPD single points by PySCF 2.15.1, in SMD water unless another continuum is named, on B3LYP-D4's structures, which a learned potential proposed, and with B3LYP-D4's vibrations. Any CCSD(T) is Psi4 1.11's DLPNO, with MP2's correction to the basis limit and ωB97M-V's solvation. The separate reactants are the cluster alone, and the etchant with its waters, each at 1 mol/L but for water, which is pure. Every method's barrier is along the path whose top is the lowest found by ωB97M-V, though it may start from a minimum beside that path, and every method's highest free energy is on that same path, which needn't be the lowest by the other methods. These calculations missed their check against measurements. ωB97M-V's barriers are 13 kJ/mol (17%) off on average for molecules in water, and order 49 of 53 clearly different pairs rightly, but its differences are about as far off as the measured ones are large. Against films' etch rates it's 27 kJ/mol (30%) off for Si, Ge and their compounds, and 44 (54%) too low for metals' oxides. It orders only 24 of 35 clear pairs of films rightly, and wrongly makes nitride faster than silica in dilute HF, and Ge slower than Si in H₂O₂.", "The etchant's parts start together, and the cost of bringing them together from a dilute bath is left out."], "members": [{"member": "Si(NH₂)₃–NHSiH₃", "ωB97M-V": 5.8, "PBE0-D3(BJ)": 3.6, "r²SCAN-D4": -1.4, "LC-ωPBE-D3(BJ)": 2.2, "ωB97M-V in C-PCM": 26.4}, {"member": "Si(NHSiH₃)(NH₂)₂–NHSiH₃", "ωB97M-V": 7.0, "PBE0-D3(BJ)": 5.4, "r²SCAN-D4": 0.4, "LC-ωPBE-D3(BJ)": 1.6, "ωB97M-V in C-PCM": 27.7}, {"member": "Si(NHSiH₃)₂(NH₂)–NHSiH₃", "ωB97M-V": 22.0, "PBE0-D3(BJ)": 21.6, "r²SCAN-D4": 16.5, "LC-ωPBE-D3(BJ)": 20.5, "ωB97M-V in C-PCM": 42.6}], "agreement": {"margin": 4.0, "all methods": {"on_each_member's_sign": {"agree": 1, "disagree": 0, "too_close_to_tell": 2}, "on_each_pair's_order": {"agree": 2, "disagree": 0, "too_close_to_tell": 1}}, "PBE0-D3(BJ) against ωB97M-V": {"on_each_member's_sign": {"agree": 2, "disagree": 0, "too_close_to_tell": 1}, "on_each_pair's_order": {"agree": 2, "disagree": 0, "too_close_to_tell": 1}, "mean_difference": -1.4, "mean_absolute_difference_as_percent_of_the_mean_size": 12.1, "mean_absolute_difference_in_changes_between_members_as_percent_of_their_mean_size": 11.1}, "r²SCAN-D4 against ωB97M-V": {"on_each_member's_sign": {"agree": 1, "disagree": 0, "too_close_to_tell": 2}, "on_each_pair's_order": {"agree": 2, "disagree": 0, "too_close_to_tell": 1}, "mean_difference": -6.43, "mean_absolute_difference_as_percent_of_the_mean_size": 55.5, "mean_absolute_difference_in_changes_between_members_as_percent_of_their_mean_size": 10.5}, "LC-ωPBE-D3(BJ) against ωB97M-V": {"on_each_member's_sign": {"agree": 1, "disagree": 0, "too_close_to_tell": 2}, "on_each_pair's_order": {"agree": 2, "disagree": 0, "too_close_to_tell": 1}, "mean_difference": -3.5, "mean_absolute_difference_as_percent_of_the_mean_size": 30.2, "mean_absolute_difference_in_changes_between_members_as_percent_of_their_mean_size": 24.1}, "ωB97M-V in C-PCM against ωB97M-V": {"on_each_member's_sign": {"agree": 3, "disagree": 0}, "on_each_pair's_order": {"agree": 2, "disagree": 0, "too_close_to_tell": 1}, "mean_difference": 20.6, "mean_absolute_difference_as_percent_of_the_mean_size": 177.9, "mean_absolute_difference_in_changes_between_members_as_percent_of_their_mean_size": 0.6}}}]}